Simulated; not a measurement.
{"property": "nucleation of a metal on a surface: a small cluster, flat against heaped", "metal": "W", "atoms": 5, "substrate": "bare TiC(100)", "series": ["W clusters on bare TiC(100), by the number of atoms", "Clusters of 5 atoms on bare TiC(100), by the metal", "Clusters of 5 W atoms, by the substrate"], "slab": "The slab was cut from the bulk crystal, with 4 atomic layers. The lowest 2 are held at the bulk's places. Its cell has 104 atoms. ", "method": "Plane-wave PAW DFT, with a dipole correction, a 3×3 k-mesh and 0.15 eV of Gaussian smearing, from which the energies are extrapolated to none. r²SCAN+rVV10 (cutoff 450 eV) chose the structures. RPBE (420 eV) and PBEsol (420 eV) relaxed those again wherever they give a value, with no wider search. All are on r²SCAN+rVV10's lattice. In the DFT code each final energy had a search for lower electronic states with collinear spins, which doesn't try every magnetic order. There is no spin–orbit, zero-point or thermal term, and no vibrations were calculated. The free atom is in each method's lowest state, which needn't be the real atom's.", "search": "The learned potentials PET-MAD-S v1.6.0 and PET-OMat-S v1.0.0 (with D3) and a third one relaxed 470 random, grown and altered starts, and any that split or came within 4.3 Å of its periodic image was dropped. r²SCAN+rVV10 at 450 eV on a 2×2 k-mesh shifted off Γ began to relax 22 of their low structures, and went on with 4, of which 3 had the full settings. A potential also chose some of the relaxations' steps, but every structure here ends on DFT's own forces (at most 0.06 eV/Å, or 0.08 in the other relaxed methods).", "definitions": "A cluster is heaped if an atom sits on top of others, or stands over 1.2 Å above one and clearly further from the slab, so an upright one counts. Any other is called flat, and can be tilted, puckered or even three-dimensional. Either may be a saddle. One under which a bond of the slab has parted counts apart, as reacted. Reactions, alloying and defects weren't searched for. But for their difference, the energies are of the lower of flat and heaped, and a positive binding is a gain.", "known_errors": "This method missed our own marks against measurements. In r²SCAN+rVV10, dimers' binding on metals had a median error of 47% (0.09 eV; always guessing the measured median gives 34%), too strong in 6 of 14, with the right sign in 10 of 11 changes over 0.1 eV. Lone atoms' binding, nearly all on metals, had a median error of 26% (0.53 eV; always guessing the measured median gives 15%), too strong in 21 of 26, with the right sign in 48 of 62 changes over 0.1 eV. Whether the flat cluster of six is the lower gave the observed wetting in 50 of 59 pairs, and wrongly said 'wets' in 9 and 'does not wet' in 0, while guessing that metals alone are wetted gets 50. No nitride, silica or passivated face was among these. A search of twice the effort from another seed, on 25 random pairs of this sort, ended over 0.1 eV lower for 8 of 129 structures and as much higher for 1 (by at most 1.2 eV, or 11% of that one's binding against free atoms). It found 6 forms that the first hadn't, and missed 3. With a denser mesh (and a metal one layer thicker) or a wider sheet, the binding per atom of 12 clusters of four against free atoms moved by at most 0.09 eV (2%). Heaped less flat moved by at most 0.11 eV (10% of its mean size), but for one case whose new search missed the lowest heap, by 2.0 eV.", "doubts": ["Some of these results are doubtful; see the notes after them."], "energies_eV": {"heaped less flat, for the whole cluster (positive if flat is lower)": {"r²SCAN+rVV10": -0.68, "RPBE": -0.83, "PBEsol": -0.74}, "binding per atom, against lone adatoms": {"r²SCAN+rVV10": 1.19, "RPBE": 1.2, "PBEsol": 1.26}, "binding of the last atom, against a lone adatom": {"r²SCAN+rVV10": 1.13, "RPBE": 1.35, "PBEsol": 1.29}, "energy per atom over the bulk metal": {"r²SCAN+rVV10": 2.13, "RPBE": 1.87, "PBEsol": 1.97}, "binding per atom, against free atoms": {"r²SCAN+rVV10": 6.22, "RPBE": 5.78, "PBEsol": 7.17}, "binding against two clusters, of 3 and 2 atoms": {"r²SCAN+rVV10": 3.84, "RPBE": 3.57, "PBEsol": 3.72}}, "agreement_on_the_sign": {"heaped less flat, for the whole cluster (positive if flat is lower)": "all 3 methods agree", "binding per atom, against lone adatoms": "all 3 methods agree"}, "structures_in_r²SCAN+rVV10": {"surface_cell_ang": [[11.02, 0.0], [0.0, 11.02]], "flat": {"shape": "planar", "raised_atoms": 0, "distances_between_neighbours_ang": [2.39, 2.41, 2.51, 2.52, 2.87, 2.95, 3.15], "each_atom's_nearest_in_the_slab_ang": ["C 1.98", "C 2.09", "C 2.03", "C 1.97", "C 1.95, C 2.02"], "heights_over_the_clean_slab's_highest_atom_but_H_ang": [1.91, 2.12, 1.98, 1.98, 1.78], "largest_move_of_a_slab_atom_but_H_ang": 0.56, "bader_charge_e": 1.53, "atoms'_Hirshfeld_moments_muB": [0.3, 0.8, 0.8, 0.4, 0.3], "moment_of_the_cell_muB": 3.0, "work_function_eV": 4.03, "binding_within_the_cluster_lifted_off_and_frozen_eV": 14.38, "binding_of_that_frozen_cluster_to_the_slab_eV": 16.03, "distance_to_its_periodic_image_ang": 6.6, "atoms_from_its_middle_ang": ["W -0.21 -1.46 -0.05", "W -2.10 0.19 0.16", "W 0.80 0.73 0.03", "W -1.12 2.36 0.03", "W 2.63 -1.82 -0.17"], "nearest_slab_atoms_ang": ["C 2.23 -3.29 -1.40", "C -1.27 2.65 -1.92", "C -0.42 -1.67 -2.00", "C 3.82 -0.88 -1.50", "C 1.28 0.96 -1.93", "C -2.97 0.03 -1.72", "Ti 1.61 -1.09 -2.18", "Ti -0.87 0.50 -2.14", "Ti 4.38 -3.00 -2.04", "Ti 0.90 3.10 -2.05", "Ti -3.44 2.21 -2.02", "Ti -0.03 -3.83 -2.05", "Ti -2.58 -2.13 -2.03", "Ti -1.70 4.76 -2.08", "Ti 3.44 1.40 -2.00"]}, "heaped": {"shape": "three-dimensional", "raised_atoms": 1, "distances_between_neighbours_ang": [2.51, 2.51, 2.51, 2.51, 2.53, 2.53, 2.53, 2.53], "each_atom's_nearest_in_the_slab_ang": ["C 1.99", "C 1.99", "C 1.99", "C 1.99", "Ti 3.89"], "heights_over_the_clean_slab's_highest_atom_but_H_ang": [2.03, 2.03, 2.03, 2.03, 3.83], "largest_move_of_a_slab_atom_but_H_ang": 0.12, "bader_charge_e": 1.06, "atoms'_Hirshfeld_moments_muB": [0.0, 0.0, 0.0, 0.0, 0.0], "moment_of_the_cell_muB": 0.0, "work_function_eV": 3.76, "binding_within_the_cluster_lifted_off_and_frozen_eV": 17.6, "binding_of_that_frozen_cluster_to_the_slab_eV": 13.49, "distance_to_its_periodic_image_ang": 7.6, "atoms_from_its_middle_ang": ["W 0.35 -1.74 -0.36", "W -1.74 -0.35 -0.36", "W -0.35 1.74 -0.36", "W 1.74 0.35 -0.36", "W 0.00 0.00 1.44"], "nearest_slab_atoms_ang": ["C -0.44 2.17 -2.30", "C 0.44 -2.17 -2.30", "C 2.17 0.44 -2.30", "C -2.17 -0.44 -2.30", "Ti 0.00 0.00 -2.45", "Ti -2.64 1.76 -2.47", "Ti 1.76 2.64 -2.47", "Ti -1.76 -2.64 -2.47", "Ti 2.64 -1.76 -2.47", "Ti -0.87 4.29 -2.51", "Ti 0.87 -4.29 -2.51", "Ti 4.29 0.87 -2.51", "Ti -4.29 -0.87 -2.51"]}}, "lone_adatom": {"binding_against_the_free_atom_eV": {"r²SCAN+rVV10": 5.02, "RPBE": 4.59, "PBEsol": 5.91}, "in_r²SCAN+rVV10": {"each_atom's_nearest_in_the_slab_ang": ["C 1.92, C 1.92"], "heights_over_the_clean_slab's_highest_atom_but_H_ang": [1.61], "largest_move_of_a_slab_atom_but_H_ang": 0.37, "bader_charge_e": 0.64, "atoms'_Hirshfeld_moments_muB": [0.0], "moment_of_the_cell_muB": 0.0, "work_function_eV": 3.86}}, "free_atom's_unpaired_electrons": {"r²SCAN+rVV10": 6.0, "RPBE": 6.0, "PBEsol": 6.0}, "bulk_metal_cohesive_energy_eV": {"r²SCAN+rVV10": 8.35, "RPBE": 7.65, "PBEsol": 9.14}, "clean_slab_in_r²SCAN+rVV10": {"work_function_eV": 4.5}, "other_runs": "Those of the lone adatom, the clean slab and the other references are in this pair's record of two atoms, and each smaller cluster's in its own.", "notes_on_the_results": {"doubts": ["With 3 W a reacted structure lies lower in r²SCAN+rVV10, so the intact ones that the energies use are only metastable."]}, "run_times": ["relaxations with a learned potential, and not DFT, 5 runs (109 atoms): 1 to 21 s each on one shared H100.", "search for a cluster's structures on the learned potential PET-MAD-S v1.6.0 (109 atoms): 516 s on 8 vCPUs (AMD EPYC).", "search for a cluster's structures on the learned potential PET-OMat-S v1.0.0 (109 atoms): 449 s on 8 vCPUs (AMD EPYC).", "r²SCAN+rVV10 points of a first look at a cluster, in the DFT code, 12 runs (109 atoms): 178 to 1,012 s each on 16 vCPUs (AMD EPYC, AMD EPYC 9755, Intel Xeon, Intel Xeon 6975P-C).", "r²SCAN+rVV10 points of a first look at a cluster (first steps chosen on PET-MAD-S v1.6.0, corrected to them), in the DFT code, 5 runs (109 atoms): 276 to 522 s each on 16 vCPUs (AMD EPYC 9755, Intel Xeon).", "r²SCAN+rVV10 points of a first look at a cluster (first steps chosen on PET-OMat-S v1.0.0, corrected to them), in the DFT code, 5 runs (109 atoms): 179 to 330 s each on 16 vCPUs (AMD EPYC, Intel Xeon, Intel Xeon 6975P-C).", "r²SCAN+rVV10 points that relax a cluster (first steps chosen on PET-MAD-S v1.6.0, corrected to them), in the DFT code (109 atoms): 178 s on 8 vCPUs (Intel Xeon).", "r²SCAN+rVV10 points that relax a cluster (first steps chosen on PET-OMat-S v1.0.0, corrected to them), in the DFT code (109 atoms): 312 s on 8 vCPUs (AMD EPYC).", "r²SCAN+rVV10 points that relax a cluster, with the search for lower states (first steps chosen on PET-MAD-S v1.6.0, corrected to them), in the DFT code, 2 runs (109 atoms): 375 to 1,127 s each on 32 vCPUs (AMD EPYC, Intel Xeon).", "r²SCAN+rVV10 points that relax a cluster, with the search for lower states, in the DFT code (109 atoms): 2,385 s on 32 vCPUs (Intel Xeon).", "RPBE points that relax a cluster, with the search for lower states (first steps chosen on PET-MAD-S v1.6.0, corrected to them), in the DFT code, 2 runs (109 atoms): 306 to 752 s each on 32 vCPUs (AMD EPYC, Intel Xeon).", "PBEsol points that relax a cluster, with the search for lower states (first steps chosen on PET-MAD-S v1.6.0, corrected to them), in the DFT code, 2 runs (109 atoms): 290 to 729 s each on 32 vCPUs (AMD EPYC, AMD EPYC 9755).", "r²SCAN+rVV10 single points of a cluster lifted off its slab, with the search for lower states, in the DFT code, 2 runs (5 atoms): 260 to 300 s each on 8 vCPUs (AMD EPYC 9755)."]}